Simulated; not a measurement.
{"formula": "GdScBr6", "space_group": "C2", "property": "magnetic ground state among collinear orders", "method": {"name": "r²SCAN+rVV10", "program": "dft", "known_error": "On compounds whose moments are Gd's in our tests, it told rightly whether a magnet has a net moment or is an antiferromagnet in 74 of 88, and gave a net moment to 14 of the 68 antiferromagnets. Its competing phases and elements may have used any of our builds. Put on one zero, their energies agreed within 0.13 meV per atom in nine of ten, but about one magnetic run in fifty ended in another state."}, "notes": ["The moments are spins alone, and a site's is that within a sphere whose radius is about 0.4 of its atom's shortest bond.", "The gap of a halide in r²SCAN+rVV10 is typically 25 to 35% too narrow, by our tests."], "caution": "Some of these results are doubtful; see the notes after them.", "structure": {"cell": {"a": 6.92, "b": 11.975, "c": 6.713, "beta": 110.04}, "sites": [["Gd", "2a", 0, 0, 0], ["Sc", "2a", 0, 0.6674, 0], ["Br", "4c", 0.2306, 0.8246, 0.2501], ["Br", "4c", 0.232, 0.6649, 0.7576], ["Br", "4c", 0.2418, 0.5128, 0.2461]], "relaxed_in": "r²SCAN+rVV10", "starting_structure": "a guess, made by putting other elements into another crystal's structure, and relaxing or resizing it with learned potentials"}, "values": {"magnetic_order": "ferromagnetic", "kind_of_order_is_decided_in_this_method": false, "net_moment_μB_per_formula_unit": 7.0, "magnetisation_T": 0.31, "site_moments_μB": {"Gd": 6.97}}, "ground_state": {"method": "r²SCAN+rVV10", "program": "dft", "energy_above_hull_meV_per_atom": 19}, "notes_on_the_results": {"notes": ["The lowest orders that were compared lie within 1 meV per magnetic atom of each other, so in this method the crystal would order only below about 10 K, if at all, unless other pairs of spins couple more strongly.", "The magnetic order is undecided, since the lowest states are too close to rank with confidence. One of them has opposed spins and no net moment, and the values are for another.", "No state is clearly lower than this one, of those found from ten collinear starts. With the full k-points, and relaxed only where that promised a gain, the best other state, in which the share of Gd–Gd pairs that are opposed is all at 6.71 Å and 2/3 at 6.92 Å, lies 0.1 meV per Gd lower. That is so slight that parallel spins are shown by convention. The gap depends on the order: in r²SCAN+rVV10 and on the same k-points, another state, with opposed spins and no net moment, has a gap that is 0.07 eV wider."]}}